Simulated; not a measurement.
{"title": "C dissolved in Ti₂AlN, between its sites and at its vacancies", "series": ["C in conducting nitrides, at vacancies", "C in conducting nitrides, between the sites", "Light impurities in Ti₂AlN, at Al vacancies", "Light impurities in Ti₂AlN, at N vacancies", "Light impurities in Ti₂AlN, at Ti vacancies", "Light impurities in Ti₂AlN, between the sites"], "method": "Plane-wave PAW DFT in VASP 6.6.1, in a neutral periodic cell of the ideal crystal, of fixed size, with no spin–orbit coupling. The supercells have no spin, though PBEsol tested the guest's main structures for a moment. The learned potentials PET-OMat-S 1.0 and PET-MAD-S 1.6 proposed structures and shaped the optimiser's steps, and give none of the values. r²SCAN relaxed them with quicker settings: a coarse 2×2×2 k-mesh, a smearing of 0.2 eV, a cutoff of 400 eV, and softer PAW datasets, some with fewer semicore shells. Those also gave the guest's force constants, by central differences with the host held still. Its final energies are single points at 500 eV, with the recommended or harder datasets, on a 5×5×4 mesh in the coarse mesh's density (Harris's energy), extrapolated from a smearing of 0.1 eV to none. For those each structure was given any symmetry that it had within 0.1 Å, and stretched to those datasets' lattice, which was relaxed at 800 eV. r²SCAN+rVV10, PBEsol and RPBE gave single points at those structures on the coarse mesh, stretched to each one's own lattice (for r²SCAN+rVV10 only to first order, by the pressure), and take r²SCAN's correction for the mesh and its force constants. Each relaxed its own gases and elements.", "search": "Each potential relaxed the guest from starts all over the crystal and within 2.8 Å of each vacancy, and shook the lowest forms. Forms with a neighbour of another element in the vacancy, and the guest at that neighbour's site, were also sought. r²SCAN screened the unlike low ones by single points, and relaxed the likeliest. A lower form can be missed, and the guest meets no other defect or guest. Twenty random cases were searched again, harder and from another seed but with the same potentials. They gave no lower interstitial, and one trap that was 0.04 eV lower. ", "definitions": "A solution energy is that of putting one guest atom in the crystal, in the lowest form found, and is positive where that costs energy. It's static unless it has the zero-point energies, of the guest and the gas alone. At a vacancy the guest may take the empty site or lie beside it, and the removed atom joins its own pure element (face-centred cubic Al; N₂ gas; hexagonal close-packed Ti), so those energies are lower in a crystal that is poor in that element, and the sites are not for one equilibrium. A binding energy is that gained when an interstitial guest meets a vacancy that is already there. A solubility is the guests per host atom in equilibrium with 1 bar of each named gas, for an ideal gas and guests that don't meet. Above about −2 it only says how far the guest's activity must fall for the solution to be dilute, and any compound that the guest forms with the host would cap it. Values at a temperature count the guest's own harmonic vibrations and its equivalent places, but not the host's vibrations, expansion, melting or changes of phase, which can be worth a decade or two. A relaxation volume is the defect's swelling of the crystal at a fixed shape: the rise in the cell's pressure times its volume, over the bulk modulus for an even scaling of the perfect crystal. A free crystal's can differ much where the crystal is anisotropic or its atoms shift under pressure, and a small one even in sign. The strain energy is roughly what the even swelling would release, and hasn't been taken off.", "known_errors": "We found no sound measurement for this sort of guest and host, so these values are unchecked. In tests, a still finer mesh moved solution and binding energies by up to 0.07 eV (6%) in eight cases, harder datasets at 600 eV by up to 0.04 eV (1%) in six, and a self-consistent density moved five solution energies by up to 0.03 eV (1%). Seventeen metals' vacancies were within 3% of a second program's. The fine mesh's own correction can be 0.6 eV (20 to 60%), so the other methods, which borrow it, aren't wholly independent. The cell's size wasn't tested. Relaxation volumes come from the coarse mesh, and were up to 12% off for five interstitials, and probably about 20% for copper's vacancy, though one doubtful test gave 50%.", "doubts": ["Some of these results are doubtful; see the notes after them."], "host": {"name": "Ti₂AlN", "structure": "layered MAX phase", "space_group": "P6_3/mmc (194)", "r²SCAN lattice constants, Å": [2.98, 2.98, 13.623], "r²SCAN bulk modulus, under a uniform stretch with no relaxation, GPa": 186, "supercell": "128 sites, about 12 Å or more from their images", "formation energy, eV per atom": {"r²SCAN": -1.29, "r²SCAN+rVV10": -1.32, "PBEsol": -1.29, "RPBE": -1.06}, "r²SCAN mean Bader charges, e": {"Ti": 1.35, "Al": -0.84, "N": -1.85}}, "forms": {"as an interstitial": {"solution energy, eV": {"from diamond": {"static": {"r²SCAN": 0.35, "r²SCAN+rVV10": 0.38, "PBEsol": 0.64, "RPBE": 0.45}}, "from CH₄, leaving H₂": {"static": {"r²SCAN": 1.7, "r²SCAN+rVV10": 1.6, "PBEsol": 1.93, "RPBE": 1.89}, "with zero-point energies": {"r²SCAN": 1.15, "r²SCAN+rVV10": 1.05, "PBEsol": 1.4, "RPBE": 1.36}}}, "agreement": "r²SCAN, r²SCAN+rVV10, PBEsol and RPBE put the static solution energy from diamond from 0.35 to 0.64 eV, a spread of 83% of r²SCAN's value.", "log₁₀ of the solubility in this form": {"under CH₄ and H₂": {"100 °C": {"r²SCAN": -12.3, "r²SCAN+rVV10": -11.0, "PBEsol": -15.7, "RPBE": -15.2}, "400 °C": {"r²SCAN": -4.5, "r²SCAN+rVV10": -3.7, "PBEsol": -6.3, "RPBE": -6.1}, "800 °C": {"r²SCAN": -0.6, "r²SCAN+rVV10": -0.1, "PBEsol": -1.8, "RPBE": -1.6}}}, "r²SCAN's lowest form": {"form": "The guest is on a site of N, 0.04 Å from its centre. An atom of N (3.8 Å from the guest) lies off the sites, or shares one.", "guest's nearest atoms' distances, Å": {"Ti": [2.08, 2.08, 2.09, 2.09, 2.11, 2.17]}, "guest's Bader charge, e": -2.02, "guest's Bader volume, Å³": 12.6, "quanta of the guest's vibrations, meV": [68, 81, 84], "relaxation volume, Å³": 5.2, "strain energy of the fixed cell, eV": 0.01, "atoms around the guest (x y z from it, Å)": "Ti 0.01 1.76 -1.12; Ti 1.53 -0.87 -1.12; Ti -1.50 0.85 1.17; Ti -0.01 -1.73 1.17; Ti 1.50 0.87 1.21; Ti -1.50 -0.87 -1.31; N -1.49 -2.59 0.01; N -2.99 0.00 0.01; N -1.49 2.59 0.04; N 1.50 -2.59 0.04; N 1.50 2.59 0.05; N 2.99 0.00 0.05"}}, "at the Al vacancy": {"lone vacancy's formation energy, eV": {"r²SCAN": 3.31, "r²SCAN+rVV10": 3.41, "PBEsol": 3.18, "RPBE": 2.96}, "solution energy, with the making of the vacancy, eV": {"from diamond": {"static": {"r²SCAN": 3.78, "r²SCAN+rVV10": 3.84, "PBEsol": 3.84, "RPBE": 3.61}}, "from CH₄, leaving H₂": {"static": {"r²SCAN": 5.13, "r²SCAN+rVV10": 5.06, "PBEsol": 5.13, "RPBE": 5.05}, "with zero-point energies": {"r²SCAN": 4.53, "r²SCAN+rVV10": 4.47, "PBEsol": 4.55, "RPBE": 4.48}}}, "binding energy, eV": {"static": {"r²SCAN": -0.11, "r²SCAN+rVV10": -0.05, "PBEsol": -0.01, "RPBE": -0.2}, "with zero-point energies": {"r²SCAN": -0.07, "r²SCAN+rVV10": -0.01, "PBEsol": 0.03, "RPBE": -0.15}}, "agreement": "r²SCAN, r²SCAN+rVV10, PBEsol and RPBE put the static binding energy from -0.20 to -0.01 eV, a spread of 173% of r²SCAN's value.", "note": "The guest is hardly bound, or repelled, at the places tried near that vacancy, and one further off may bind it more.", "in r²SCAN": {"form": "The guest lies 1.43 Å from the nearest site, which is one of Al. Site with no atom of its own within 0.7 Å: Al (1.4 Å from the guest).", "guest's nearest atoms' distances, Å": {"Ti": [2.12, 2.12, 2.65], "Al": [2.12, 2.12]}, "guest's Bader charge, e": -2.17, "guest's Bader volume, Å³": 18.8, "quanta of the guest's vibrations, meV": [29, 55, 61], "relaxation volume, Å³": -2.6, "strain energy of the fixed cell, eV": 0.0, "atoms around the guest (x y z from it, Å)": "Ti -1.45 0.37 -1.50; Ti 1.45 0.37 -1.50; Al -1.49 -1.35 0.67; Al 1.49 -1.35 0.67; Ti 0.00 -2.15 -1.55; N 0.00 -0.46 -2.79; Ti -1.47 0.42 2.86; Ti 1.47 0.42 2.86; Ti 0.00 2.99 -1.54; Al -3.09 1.33 0.67; Al 3.09 1.33 0.67"}}, "at the N vacancy": {"lone vacancy's formation energy, eV": {"r²SCAN": 5.0, "r²SCAN+rVV10": 5.17, "PBEsol": 5.06, "RPBE": 4.12}, "solution energy, with the making of the vacancy, eV": {"from diamond": {"static": {"r²SCAN": 1.73, "r²SCAN+rVV10": 1.88, "PBEsol": 1.96, "RPBE": 1.18}}, "from CH₄, leaving H₂": {"static": {"r²SCAN": 3.08, "r²SCAN+rVV10": 3.1, "PBEsol": 3.25, "RPBE": 2.63}, "with zero-point energies": {"r²SCAN": 2.53, "r²SCAN+rVV10": 2.55, "PBEsol": 2.72, "RPBE": 2.1}}}, "binding energy, eV": {"static": {"r²SCAN": 3.62, "r²SCAN+rVV10": 3.67, "PBEsol": 3.74, "RPBE": 3.38}, "with zero-point energies": {"r²SCAN": 3.62, "r²SCAN+rVV10": 3.67, "PBEsol": 3.74, "RPBE": 3.38}}, "agreement": "r²SCAN, r²SCAN+rVV10, PBEsol and RPBE put the static binding energy from 3.38 to 3.74 eV, a spread of 10% of r²SCAN's value.", "log₁₀ of the vacancies per host atom that would trap half of the guests": {"100 °C": {"r²SCAN": -48.7, "r²SCAN+rVV10": -49.4, "PBEsol": -50.3, "RPBE": -45.4}, "400 °C": {"r²SCAN": -26.9, "r²SCAN+rVV10": -27.3, "PBEsol": -27.8, "RPBE": -25.1}, "800 °C": {"r²SCAN": -16.8, "r²SCAN+rVV10": -17.1, "PBEsol": -17.4, "RPBE": -15.7}}, "in r²SCAN": {"form": "The guest is on a site of N, 0.0 Å from its centre.", "guest's nearest atoms' distances, Å": {"Ti": [2.09, 2.09, 2.09, 2.09, 2.09, 2.09]}, "guest's Bader charge, e": -2.02, "guest's Bader volume, Å³": 12.4, "quanta of the guest's vibrations, meV": [71, 83, 83], "relaxation volume, Å³": 2.3, "strain energy of the fixed cell, eV": 0.0, "atoms around the guest (x y z from it, Å)": "Ti -1.50 0.87 -1.17; Ti 0.00 -1.74 -1.17; Ti 1.50 0.87 -1.17; Ti -1.50 -0.87 1.17; Ti 0.00 1.74 1.17; Ti 1.50 -0.87 1.17; N -1.49 -2.59 0.00; N 1.49 2.59 0.00; N -2.99 0.00 0.00; N -1.49 2.59 0.00; N 2.99 0.00 0.00; N 1.49 -2.59 0.00"}}, "at the Ti vacancy": {"lone vacancy's formation energy, eV": {"r²SCAN": 3.65, "r²SCAN+rVV10": 3.79, "PBEsol": 3.81, "RPBE": 3.25}, "solution energy, with the making of the vacancy, eV": {"from diamond": {"static": {"r²SCAN": 4.67, "r²SCAN+rVV10": 4.82, "PBEsol": 4.94, "RPBE": 4.36}}, "from CH₄, leaving H₂": {"static": {"r²SCAN": 6.02, "r²SCAN+rVV10": 6.04, "PBEsol": 6.23, "RPBE": 5.81}, "with zero-point energies": {"r²SCAN": 5.45, "r²SCAN+rVV10": 5.47, "PBEsol": 5.67, "RPBE": 5.26}}}, "binding energy, eV": {"static": {"r²SCAN": -0.66, "r²SCAN+rVV10": -0.64, "PBEsol": -0.48, "RPBE": -0.66}, "with zero-point energies": {"r²SCAN": -0.64, "r²SCAN+rVV10": -0.62, "PBEsol": -0.47, "RPBE": -0.65}}, "agreement": "r²SCAN, r²SCAN+rVV10, PBEsol and RPBE put the static binding energy from -0.66 to -0.48 eV, a spread of 27% of r²SCAN's value.", "note": "The guest is hardly bound, or repelled, at the places tried near that vacancy, and one further off may bind it more.", "in r²SCAN": {"form": "The guest lies 1.9 Å from the nearest site, which is one of Al. Site with no atom of its own within 0.7 Å: Ti (3.5 Å from the guest).", "guest's nearest atoms' distances, Å": {"Al": [2.02, 2.02, 2.05], "Ti": [2.11, 2.18, 2.18]}, "guest's Bader charge, e": -2.84, "guest's Bader volume, Å³": 17.4, "quanta of the guest's vibrations, meV": [62, 67, 67], "relaxation volume, Å³": 2.7, "strain energy of the fixed cell, eV": 0.0, "atoms around the guest (x y z from it, Å)": "Al 1.52 -0.96 0.91; Al -0.07 1.80 0.91; Al -1.60 -0.92 0.89; Ti 1.40 0.81 -1.35; Ti -0.05 -1.70 -1.36; Ti -1.50 0.80 -1.36; N -0.05 -0.03 -2.67; Al 3.02 1.74 0.87"}}}, "notes_on_the_results": {"doubts": ["In the lowest interstitial at least one of the host's atoms has left its own site, which may take a high barrier. The values assume that such an atom stays near, though it may go off altogether and leave the guest with a vacancy. By the quicker settings, the guest in the undisturbed crystal lies about 0.6 eV higher, and would have a higher solution energy, a stronger binding to vacancies and perhaps a lower barrier, by up to that much."]}, "run_times": ["a perfect crystal, relaxed in r²SCAN in VASP, 5 runs (1 to 8 atoms): 50 to 645 s each on 32 vCPUs (AMD EPYC).", "a perfect crystal, relaxed in PBEsol in VASP, 4 runs (1 to 8 atoms): 27 to 368 s each on 32 vCPUs (AMD EPYC, Intel Xeon).", "a perfect crystal, relaxed in RPBE in VASP, 4 runs (1 to 8 atoms): 27 to 439 s each on 32 vCPUs (AMD EPYC, Intel Xeon).", "a perfect crystal, relaxed in r²SCAN+rVV10 in VASP, 4 runs (1 to 8 atoms): 52 to 522 s each on 32 vCPUs (AMD EPYC).", "a reference gas, relaxed in r²SCAN in VASP, with its vibrations, 3 runs (2 to 5 atoms): 197 to 443 s each on 16 vCPUs (AMD EPYC).", "a reference gas, relaxed in PBEsol in VASP, with its vibrations, 3 runs (2 to 5 atoms): 131 to 223 s each on 16 vCPUs (AMD EPYC).", "a reference gas, relaxed in RPBE in VASP, with its vibrations, 3 runs (2 to 5 atoms): 90 to 269 s each on 16 vCPUs (AMD EPYC, Intel Xeon).", "a reference gas, relaxed in r²SCAN+rVV10 in VASP, with its vibrations, 3 runs (2 to 5 atoms): 550 to 2,214 s each on 16 vCPUs (AMD EPYC).", "single points in r²SCAN and r²SCAN+rVV10 in VASP, with Bader charges by critic2, and r²SCAN's levels on the fine mesh, 12 runs (127 to 129 atoms): 1,913 to 6,825 s each on 32 vCPUs (AMD EPYC, Intel Xeon).", "a PBEsol single point in VASP, on the coarse mesh, 12 runs (127 to 129 atoms): 786 to 1,488 s each on 16 vCPUs (AMD EPYC, Intel Xeon).", "a RPBE single point in VASP, on the coarse mesh, 12 runs (127 to 129 atoms): 889 to 1,819 s each on 16 vCPUs (AMD EPYC, Intel Xeon).", "a search for forms and paths with the learned potential PET-OMat-S 1.0, which only proposes structures (129 atoms): 2,209 s on 8 vCPUs (AMD EPYC).", "a search for forms and paths with the learned potential PET-MAD-S 1.6, which only proposes structures (129 atoms): 1,672 s on 8 vCPUs (AMD EPYC).", "the choice of the next runs, with any further paths from the learned potential PET-OMat-S 1.0, 11 runs: 3 to 154 s each on 4 vCPUs (AMD EPYC, Intel Xeon).", "a r²SCAN single point in VASP, to screen a proposed structure, 70 runs (127 to 129 atoms): 590 to 1,902 s each on 16 vCPUs (AMD EPYC, Intel Xeon).", "a r²SCAN relaxation in VASP, with the guest's force constants, 8 runs (128 to 129 atoms): 1,981 to 3,930 s each on 32 vCPUs (AMD EPYC, Intel Xeon).", "a r²SCAN search for a saddle in VASP, with the guest's force constants and a descent to its ends, 4 runs (129 atoms): 4,764 to 8,620 s each on 32 vCPUs (AMD EPYC, Intel Xeon).", "PBEsol single points in VASP, with and without spin, 5 runs (128 to 129 atoms): 1,477 to 2,371 s each on 16 vCPUs (AMD EPYC, Intel Xeon).", "a search for single sites' forms with the learned potential PET-MAD-S 1.6, which only proposes structures, 3 runs (127 atoms): 307 to 633 s each on 4 vCPUs (AMD EPYC).", "a search for single sites' forms with the learned potential PET-OMat-S 1.0, which only proposes structures, 6 runs (127 atoms): 27 to 664 s each on 4 vCPUs (AMD EPYC).", "a r²SCAN relaxation in VASP, 3 runs (127 atoms): 1,277 to 1,571 s each on 32 vCPUs (AMD EPYC, Intel Xeon).", "a search for the guest's forms at a vacancy with the learned potential PET-OMat-S 1.0, which only proposes structures, 6 runs (128 atoms): 111 to 264 s each on 8 vCPUs (AMD EPYC, Intel Xeon).", "a search for the guest's forms at a vacancy with the learned potential PET-MAD-S 1.6, which only proposes structures, 3 runs (128 atoms): 189 to 270 s each on 8 vCPUs (AMD EPYC, Intel Xeon)."]}